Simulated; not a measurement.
{"formula": "Ba2Ag5CmS6", "space_group": "C2/m", "property": "Bader charges", "method": {"name": "r²SCAN, with Bader's analysis of the density", "program": "our DFT code", "known_error": "In our tests on over 100 crystals, our DFT code's and VASP's mean charges of an element differed by 0.01 e in the median, and by about 0.3 e at most, in perchlorates, where our DFT code's match a calculation with all the electrons."}, "notes": ["Sites are numbered by element in the order of the structure's list, and are given only where an element's atoms differ by 0.05 e or more.", "A Bader charge is not an oxidation state: in a salt it's usually smaller, and in an alloy it also counts how the atoms share the space.", "Our own script averages the atoms' charges, and gives any maximum of the density on a bond between two like atoms of a non-metal or metalloid to those atoms.", "The values leave out spin–orbit coupling.", "The remaining notes are on the crystal's structure and ground state.", "Nearly all the compounds of Cm from which the hull is built are copies of like elements' compounds, so a missing competing phase is likelier than usual.", "The gap in r²SCAN is typically 20 to 30% too narrow, by our tests.", "r²SCAN can choose the wrong magnetic order, or give one to a crystal that really has none."], "structure": {"cell": {"a": 13.98, "b": 4.215, "c": 11.225, "beta": 94.94}, "sites": [["Ag", "2a", 0, 0, 0], ["Ag", "4i", 0.019, 0, 0.2529], ["Ag", "4i", 0.3559, 0, 0.0396], ["Ba", "4i", 0.2526, 0, 0.7056], ["Cm", "2d", 0, 0.5, 0.5], ["S", "4i", 0.1281, 0, 0.4511], ["S", "4i", 0.1584, 0, 0.1003], ["S", "4i", 0.4133, 0, 0.2636]], "relaxed_in": "r²SCAN", "starting_structure": "a guess, made by putting other elements into another crystal's structure, with its cell estimated from like compounds, by learned potentials and a fit to DFT's volumes"}, "values": {"mean_charges_e": {"Ag": 0.34, "Ba": 1.49, "Cm": 1.84, "S": -1.09}, "charges_of_unlike_sites_e": {"Ag1": 0.29, "Ag2": 0.32, "Ag3": 0.38, "S1": -1.26, "S2": -0.92, "S3": -1.07}, "mean_basin_volumes_Å3": {"Ag": 20.1, "Ba": 26.1, "Cm": 19.6, "S": 26.2}}, "ground_state": {"method": "r²SCAN", "program": "our DFT code", "energy_above_hull_meV_per_atom": 0, "magnetic_order": "antiferromagnetic"}, "run_times": {"this_property": ["Our DFT code, r²SCAN single point with Bader charges (28 atoms, 72 k-points, spin-polarised): 2.8 min on 16 vCPUs (Intel Xeon)."]}}